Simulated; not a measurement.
{"formula": "Ca6Ag16P", "space_group": "Im-3m", "property": "plasma frequency and Fermi velocity", "method": {"name": "r²SCAN", "program": "The DFT code and BoltzTraP2 26.3.1", "known_error": "In our tests on 28 metals, its plasma frequencies missed the measured ones by 13% in the median and were mostly too high, most of all in the magnets Fe and FeSn, at 1.7 and 2.6 times the measured."}, "notes": ["BoltzTraP2 interpolated the bands from 2024 irreducible k-points. The sums over the Fermi surface are at 300 K, without spin–orbit coupling. The plasma frequency is Drude's, unscreened. All electrons are taken to have one mean free path λ, which isn't calculated. Correlations that make electrons heavier are left out."], "structure": {"cell": {"a": 9.953}, "sites": [["Ca", "12e", 0.2817, 0, 0], ["Ag", "8c", 0.25, 0.25, 0.25], ["Ag", "24h", 0, 0.3404, 0.3404], ["P", "2a", 0, 0, 0]], "relaxed_in": "r²SCAN", "starting_structure": "a guess, made by putting other elements into another crystal's structure, and relaxing or resizing it with learned potentials"}, "values": {"plasma_frequency_eV": 3.1, "rms_fermi_velocity_1e5_m_per_s": 4.62, "resistivity_times_mean_free_path_1e-16_ohm_m2": 25.4}, "ground_state": {"method": "r²SCAN", "program": "dft", "energy_above_hull_meV_per_atom": 0, "magnetic_order": "none"}, "notes_on_the_results": {"notes": ["On their own k-mesh, these sums have 0.37 states per eV and atom at the Fermi level."]}, "run_times": {"this_property": ["r²SCAN single point with band energies, 17 runs (23 atoms, 5×5×5 k-mesh): from 11 s (bands at 16 k-points) to 2.3 min (bands at 320 k-points) on 16 vCPUs (Intel Xeon), summing to 24 min.", "BoltzTraP2, band interpolation and Boltzmann transport, 7 runs (23 atoms, 7 bands): from 3 s (16 irreducible k-points) to 61 s (2,024 irreducible k-points) on 4 vCPUs (Intel Xeon), summing to 94 s.", "Together these used 6.5 vCPU-hours."]}}